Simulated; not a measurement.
{"formula": "CsZn4SbO7", "space_group": "P6_3mc", "property": "effective masses", "method": {"name": "r²SCAN without spin–orbit coupling or phonons, as the bare bands' conductivity masses, averaged over each edge's carriers at 300 K", "program": "The DFT code and BoltzTraP2 26.3.1"}, "notes": ["A carrier's mass is the harmonic mean over directions.", "The distance to the next band is the least at one k-point, among the states within 0.1 eV of the edge.", "Coordinates of k are in the reciprocal axes of the conventional cell.", "The remaining notes are on the crystal's structure and ground state.", "The gap of an oxide of Zn, Cd, In or tetravalent Sn in r²SCAN is often half the real one."], "caution": "Some of these results are doubtful; see the notes after them.", "structure": {"cell": {"a": 6.185, "c": 10.048}, "sites": [["Cs", "2b", "1/3", "2/3", 0], ["Zn", "2a", 0, 0, 0.0695], ["Zn", "6c", 0.1732, 0.8268, 0.3152], ["Sb", "2b", "1/3", "2/3", 0.6271], ["O", "2a", 0, 0, 0.2642], ["O", "6c", 0.1787, 0.8213, 0.5111], ["O", "6c", 0.4882, 0.5118, 0.7416]], "relaxed_in": "r²SCAN", "starting_structure": "a guess, made by putting other elements into another crystal's structure, and relaxing or resizing it with learned potentials"}, "values": {"electron_mass_mₑ": 0.21, "electron_masses_by_direction_mₑ": {"in the ab plane": 0.22, "along c": 0.21}, "electron_density_of_states_mass_mₑ": 0.21, "effective_density_of_conduction_states_at_300_K_per_cm3": 2.3e+18, "conduction_bottom_at": "Γ", "distance_to_the_next_conduction_band_eV": 1.82, "hole_mass_mₑ": 3.3, "hole_masses_by_direction_mₑ": {"in the ab plane": 2.5, "along c": 10}, "hole_density_of_states_mass_mₑ": 9.0, "effective_density_of_valence_states_at_300_K_per_cm3": 6.8e+20, "valence_top_at": "near k = (0.14, 0, 0)", "distance_to_the_next_valence_band_eV": 0.0}, "ground_state": {"method": "r²SCAN", "program": "dft", "energy_above_hull_meV_per_atom": 0, "magnetic_order": "none"}, "notes_on_the_results": {"notes": ["The gap of these bands, 1.58 eV, is well under HSE06's with spin–orbit coupling, 2.74, so a light band's mass is probably too light."], "on_the_method": {"known_error": "We have no test on bands as narrow as its holes', whose masses depend strongly on the functional, and whose real carriers often hop as small polarons."}}, "run_times": {"this_property": ["r²SCAN single point with band energies, 6 runs (26 atoms, 48 k-points): from 9 s (bands at 24 k-points) to 95 s (bands at 320 k-points) on 16 vCPUs, summing to 4.9 min.", "r²SCAN single point with band energies (26 atoms, 48 k-points, bands at 1 k-point): 16 s on 4 vCPUs (Intel Xeon).", "BoltzTraP2, band interpolation and Boltzmann transport (26 atoms, 11 bands, 274 irreducible k-points): 11 s on 4 vCPUs (Intel Xeon).", "Together these used 80 vCPU-minutes."]}}